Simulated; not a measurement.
{"property": "migration barrier, by several methods", "host": "SiGe", "host_structure": "ordered zinc-blende", "defect": "interstitial Pt", "charge": 0, "unpaired_electrons": 0, "definition": "The highest point of the lowest path that was found on which the guest can travel without end in at least one direction, counted from the defect's lowest form (a form is a relaxed local minimum), at a fixed charge and spin. As for diffusion in equilibrium, the path needn't pass through that form, though a guest that starts there has to get out of it first. The guest may take a host atom's site while that atom stays beside it (within 3.3 Å for the lowest form, unless the path has a lower one, and about 4.7 Å on the way, or 0.3 Å more in the larger cell). It leaves out the energy to form the defect, and any trapping at others. That path is r²SCAN's, for travel in all three dimensions. A rough first look in r²SCAN tried the charges +2, +1 and 0, and set aside +2 and +1, for which it had no lowest form that held its carriers. This one was taken as the only one left. It needn't be the stable one at a given Fermi level.", "in_every_method": "The structures are r²SCAN's, in fixed supercells on the host's r²SCAN lattice, and the other methods' values are at those. A method shares the doubts of those that it builds on. There is no zero-point, thermal or spin–orbit term, and the two functionals have no added dispersion term. The values are for supercells with no spin polarisation, and a state with opposite moments on two parts of the defect can be lower.", "check_against_measurements": "The measured barriers were of guests and vacancies, mostly in silicon, all under 2.1 eV, and none of a halogen. RPA+ and CCSD(T) came no nearer than r²SCAN. The search can miss a lower form or path, which no later method would mend, and a measured barrier can include trapping or be along a harder direction.", "methods": [{"method": "r²SCAN", "program": "dft", "how": "Plane-wave PAW DFT, on the host's r²SCAN lattice, with the supercell fixed and all atoms free. Forms were relaxed from many starts and joined by climbing-image elastic bands, in r²SCAN at 420 eV, in 64 sites with 2×2×2 k-points. The search then went on from its low forms and hops in 216 sites with one mean-value k-point. In all it took 48 relaxations and 17 bands in r²SCAN. r²SCAN's barrier is from single points on the deciding structures, at 520 eV with 2×2×2 k-points. Those runs were made earlier, and aren't among the times below.", "known_error": "It missed 20 measured barriers in covalent semiconductors by 0.11 eV on average (at worst 0.75 too low).", "barrier_eV": 0.56}, {"method": "HSE06", "program": "dft", "how": "r²SCAN's value, plus the change from r²SCAN to HSE06 in self-consistent single points, in 64 sites at 520 eV with 2×2×2 k-points.", "known_error": "It missed 20 measured barriers in covalent semiconductors by 0.14 eV on average (at worst 0.76 too low).", "barrier_eV": 0.53}, {"method": "RPA+ on r²SCAN's orbitals", "program": "dft", "how": "r²SCAN's value, plus the change from r²SCAN to exact exchange with random-phase correlation and a local short-range correction, evaluated once on r²SCAN's orbitals. That is for the whole cell of 64 sites at 500 eV, without the cores' correlation, at the one k-point (½, ½, 0).", "known_error": "It missed 19 measured barriers in covalent semiconductors by 0.11 eV on average (at worst 0.78 too low). Another k-point moved its change by up to 0.24 eV in a test with a small gap, and by 0.03 or less in four others.", "barrier_eV": 0.53, "each_run_with_its_scf": ["17.8 minutes on 32 vCPUs, with 18 GiB", "16.3 minutes on 32 vCPUs, with 18 GiB"]}, {"method": "RPA+ on HSE06's orbitals", "program": "dft", "how": "HSE06's value, plus the change from HSE06 to exact exchange with random-phase correlation and a local short-range correction, evaluated once on HSE06's orbitals. That is for the whole cell of 64 sites at 500 eV, without the cores' correlation, at the one k-point (½, ½, 0).", "known_error": "It missed 20 measured barriers in covalent semiconductors by 0.11 eV on average (at worst 0.77 too low). Other k-points moved its change by up to 0.05 eV in five hops in Si and Ge.", "barrier_eV": 0.52, "each_run_with_its_scf": ["19.4 minutes on 32 vCPUs, with 24 GiB", "22.2 minutes on 32 vCPUs, with 24 GiB"]}, {"method": "CCSD(T) embedded in RPA+", "program": "dft", "how": "The value in RPA+ on HSE06's orbitals, plus the change when coupled cluster with singles, doubles and perturbative triples replaces it for a region around the defect, in the same cell and at the same k-point. It keeps about 8 to 11 virtual natural orbitals for each occupied one, with an MP2 correction for more. The rest of the crystal stays in RPA+.", "known_error": "It missed 20 measured barriers in covalent semiconductors by 0.11 eV on average (at worst 0.73 too low). A larger region or more virtual orbitals moved it by up to 0.03 eV in five simple closed-shell hops.", "why_null": "It wasn't run, since a region of whole shells, with all the nearest neighbours of the atoms that change, would have over about 48 occupied orbitals, the limit that was set for these machines' memory.", "barrier_eV": null}], "structures": {"about": "r²SCAN's places in the smaller cell, in Å, of the atoms near the change, at the minimum and then at the saddle, where like atoms are paired by nearness. The saddle needn't lie beside the minimum, so the arrows needn't show a single hop, and an atom's periodic image may be nearer to the guest than the place that is shown.", "unit_cell_ang": [[5.545, 0.0, 0.0], [0.0, 5.545, 0.0], [0.0, 0.0, 5.545]], "supercell_ang": [[0.0, 0.0, 11.09], [11.09, 0.0, 0.0], [0.0, 11.09, 0.0]], "atoms": ["Pt 0.00 0.00 0.00 → -0.51 0.50 1.03", "Si -0.83 -2.08 0.83 → -0.71 -1.97 0.86", "Si -0.83 0.83 -2.08 → -0.82 0.82 -2.04", "Si 2.08 0.83 0.83 → 1.97 0.71 0.86", "Ge 0.64 -0.64 2.33 → 0.86 -0.86 2.44", "Ge -2.33 -0.64 -0.64 → -2.21 -0.57 -0.64", "Ge 0.64 2.34 -0.64 → 0.57 2.22 -0.64", "Si -0.79 0.79 3.60 → -0.71 0.71 3.54", "Ge -2.14 2.14 2.14 → -2.20 2.20 2.14", "Si -3.60 0.79 0.79 → -3.62 0.82 0.75", "Si -0.79 3.60 0.79 → -0.82 3.62 0.75"]}, "run_times": ["r²SCAN single point, in the DFT code, 2 runs (65 atoms): 18 to 21 s each on 16 vCPUs (AMD EPYC).", "HSE06 single point, in the DFT code, 2 runs (65 atoms): 103 to 128 s each on 16 vCPUs (AMD EPYC).", "RPA+ single point on r²SCAN's orbitals, in the DFT code, 2 runs (65 atoms): 979 to 1,070 s each on 32 vCPUs (AMD EPYC).", "RPA+ single point on HSE06's orbitals, in the DFT code, 2 runs (65 atoms): 1,164 to 1,336 s each on 32 vCPUs (AMD EPYC)."]}